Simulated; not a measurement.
{"title": "Electromigration barriers: the divacancy in Mo3Al", "crystal": {"formula": "Mo3Al", "structure": "A15", "space group": "Pm-3n (223)", "r²SCAN conventional cell's edges in Å, and its angles": [4.946, 4.946, 4.946, 90.0, 90.0, 90.0]}, "method": "Plane-wave PAW DFT in our DFT code, in a periodic cell of 128 sites, at the perfect crystal's lattice at 0 K, with no spin–orbit coupling or zero-point energy. The learned potential PET-MAD proposed the starting structures, and gives none of the values. Structures and vibrations are r²SCAN's, without spin, with 0.25 eV of Gaussian smearing and k-points about 0.22 Å⁻¹ apart. Energies are single points on an interpolated mesh that is three times as fine, extrapolated from 0.15 eV of smearing to none, each with a search for lower electronic and magnetic states at 0.32 Å⁻¹. PBEsol and RPBE take those structures, scaled to their own volumes of the crystal. The smooth cutoff's middle is 450 eV in r²SCAN and 360 eV in the others. Each energy is corrected to zero pressure, by r²SCAN's stress and bulk modulus. The vibrations of form 2, the saddle of hop 2, the saddle of hop 3 and the saddle of hop 5 were run separately, in 79 minutes on an H100, and aren't among its listed runs.", "lab_check": "This method missed its lab check. The main method differed from the measured values of 12 energies of vacancies' formation and migration by 12% on average; 5 elements' activation energies of self-diffusion by 3% on average; 5 elements' diffusion coefficients at high temperatures by a factor of 6.9 on average (all too low); 7 tracers' activation energies in compounds by 27% on average (5 too high); and 4 tracers' diffusion coefficients in compounds by a factor of 110 on average (all too low). Those are in Al, Co, Cu, Mo, MoSi2, Ni2Si, Ni3Al, NiAl, TiAl and W, and we found no firm value for Ru, Rh or Ir. Only the compounds' tracers were outside our limits. Compounds were taken as exactly stoichiometric, though a slight excess of one element can move their energies by more than these misses.", "our_tests": "In r²SCAN, in five or six crystals of high symmetry, cells of over twice the size moved 24 single defects' formation energies by 2% on average (0.13 eV at most), and 10 vacancies' barriers by 2% (0.08 eV). One of those cells' 9 searches for an interstitial missed its lowest form, by 0.2 eV. Denser k-points moved such energies by under 1% on average, and prefactors by up to threefold. A second search, on another potential, repeated 20 of 20 defects' barriers, and VASP's single points differed on 13 by under 1% on average (0.04 eV at most). A search can still miss a lower form or route. ", "about": "As this defect travels it carries 1 Al atom the other way and 1 Mo atom the other way. A migration barrier is the highest saddle of the lowest route found on which the defect advances without end, over the lowest form that has the same atoms, which needn't lie on that route. How much it carries depends on its number too, so the activation energy adds its formation energy, with atoms taken from or given to the bulk. That is an effective energy at 300 °C, with the chemical potentials that the bulk's single defects set at the exact composition. Rates are from classical harmonic transition-state theory, with the forms in equilibrium with each other, and are poor for barriers under about 0.15 eV. All methods use r²SCAN's vibrations of all the free atoms, in which any mode under 1.0 THz counts as that, but for a saddle's unstable one. Diffusion is that of a walk on the listed hops. A hop with no prefactor of its own takes that of r²SCAN's limiting one, and a form with no vibrations of its own takes the entropy of r²SCAN's lowest. The walk's count of parallel paths can be threefold off. The temperatures stand for a working chip, an accelerated test and the hottest step in making its wiring, at zero pressure. The current's force isn't calculated here. Lengths are in Å, volumes in Å³, charges in e and moments in μB. Bader charges are rough, and are left out where the program found their basins unstable.", "search": {"about": "The potential tried hops of near atoms of either element into an empty site, and of two in a chain where one alone fell back. The defect had to stay within about 5 Å across, with at most three further misplaced atoms or empty sites. It sought no saddle over 7 eV. r²SCAN screened the likely hops by single points, and refined the lowest routes by climbing-image elastic bands.", "on the potential": {"forms": 133, "elastic bands": 458}, "in r²SCAN": {"single points": 29, "relaxations": 5, "elastic bands": 5}}, "effective formation energy of its lowest form, eV": {"r²SCAN": 6.4, "PBEsol": 6.45, "RPBE": 5.91, "spread": "0.54 eV, or 9% of their mean size"}, "binding energy of form 1 against its parts far apart (Al vacancy and Mo vacancy), in eV, positive if bound": {"r²SCAN": -0.05, "PBEsol": -0.05, "RPBE": -0.04}, "supercell": [[9.8923, 9.8923, 0.0], [9.8923, 0.0, 9.8923], [9.8923, -9.8923, 0.0]], "perfect crystal, in r²SCAN": {"Al": {"mean Bader charge": 1.18, "mean Bader volume": 8.3}, "Mo": {"mean Bader charge": -0.39, "mean Bader volume": 17.4}}, "forms, with energies over each method's lowest": [{"form": 1, "energy, eV": {"r²SCAN": 0.0, "PBEsol": 0.0, "RPBE": 0.0}, "in r²SCAN": {"parts": [{"part": "Al vacancy", "neighbours": {"Mo": "3 at 2.67, 8 at 2.71, 1 at 2.77"}, "neighbours in the perfect cell": {"Mo": "12 at 2.76"}, "neighbours' mean Bader charges": {"Mo": -0.27}}, {"part": "Mo vacancy", "neighbours": {"Mo": "1 at 2.39, 1 at 2.41, 6 at 3.06, 2 at 3.09", "Al": "1 at 2.68, 3 at 2.71"}, "neighbours in the perfect cell": {"Mo": "2 at 2.47, 8 at 3.03", "Al": "4 at 2.76"}, "neighbours' mean Bader charges": {"Mo": -0.42, "Al": 0.98}}], "the parts' distances from each other": [4.46], "structure": {"elements, in order": "Al31Mo95", "positions": [[12.4089, -7.4635, 2.4696], [4.9456, -4.9474, -0.0008], [7.4197, -2.4632, 2.4742], [4.8523, 0.0, 0.0503], [7.4197, 2.4632, 2.4742], [4.9012, 0.0, 4.9032], [17.3134, -7.4214, 7.4236], [4.9456, 4.9475, -0.0008], [17.332, -2.4652, 2.4689], [9.8941, -4.9877, 0.0], [12.3615, -2.4741, 2.4726], [9.8938, -4.945, 4.9468], [12.3622, -2.4692, 7.4177], [9.8754, 0.0, 0.0067], [12.3616, 2.4742, 2.4726], [9.8762, 0.0, 4.9792], [12.3622, 2.4692, 7.4178], [9.8941, 4.9878, 0.0], [12.4089, 7.4636, 2.4695], [9.8938, 4.945, 4.9468], [22.259, -2.4744, 7.4218], [14.8382, -4.9437, 4.9461], [17.3092, -2.4738, 7.4172], [14.885, 0.0, 0.0002], [17.332, 2.4653, 2.4689], [14.8433, 0.0, 4.947], [17.3092, 2.4738, 7.4172], [14.8382, 4.9437, 4.9461], [17.3134, 7.4213, 7.4236], [19.7795, 0.0, 4.901], [22.259, 2.4744, 7.4218], [21.0873, 0.0002, 2.4473], [9.9141, -7.4695, 1.2278], [19.8047, 2.4854, 3.7012], [12.3747, -6.1931, 0.0082], [2.3776, 1.2212, -0.0318], [16.0758, 4.9397, 2.4729], [8.6583, -4.9458, 2.4714], [4.9748, -2.4999, 1.2381], [14.8657, 7.3923, 3.708], [7.3903, -1.2317, -0.0058], [7.4236, -3.7118, 0.0029], [6.0993, 0.0001, 2.4691], [8.6017, 0.0, 2.4794], [4.9748, 2.4999, 1.238], [14.8658, -7.3923, 3.708], [7.4237, 3.7118, 0.0029], [7.3903, 1.2318, -0.0057], [25.9667, 0.0, 7.3984], [8.6638, 0.0, 7.468], [14.8401, -7.4287, 6.1813], [24.7317, 2.4731, 8.6557], [17.3119, -6.1825, 4.9458], [7.4005, 1.2323, 4.9545], [16.0758, -4.9397, 2.4729], [8.6583, 4.9458, 2.4714], [14.8425, -2.4701, 1.2366], [14.8439, -2.4699, 3.7077], [17.3725, -1.2234, 0.0038], [7.4146, 6.1888, 0.0016], [11.1352, -4.9623, 2.4722], [13.6006, -4.9441, 2.4724], [9.8841, -2.4755, 1.2347], [9.885, -2.4641, 3.7108], [12.37, -1.2335, 0.0032], [12.361, -3.7135, -0.0003], [21.0209, 4.9484, 7.4207], [13.6012, -4.9432, 7.4184], [9.8889, -2.4769, 6.1888], [19.7833, 7.4742, 8.6687], [12.363, -1.2342, 4.942], [12.3657, -3.7112, 4.9483], [11.1194, 0.0, 2.4793], [13.6057, 0.0, 2.4684], [9.8841, 2.4756, 1.2347], [9.885, 2.4641, 3.7109], [12.361, 3.7136, -0.0003], [12.37, 1.2335, 0.0032], [11.1123, 0.0, 7.4636], [13.5952, 0.0, 7.4113], [9.8889, 2.4769, 6.1888], [19.7833, -7.4742, 8.6687], [12.3657, 3.7112, 4.9484], [12.363, 1.2343, 4.942], [11.1353, 4.9624, 2.4722], [13.6006, 4.9442, 2.4724], [9.9141, 7.4696, 1.2278], [19.8047, -2.4854, 3.7011], [2.3775, -1.2212, -0.032], [12.3747, 6.1931, 0.0083], [21.021, -4.9484, 7.4207], [13.6012, 4.9432, 7.4184], [19.7857, -2.4659, 6.1812], [19.7811, -2.4773, 8.6577], [22.2283, -1.2341, 4.9731], [12.3677, 6.1857, 4.9341], [16.0739, -4.9482, 7.4192], [18.5489, -4.9466, 7.4202], [14.8355, -2.4735, 6.184], [14.8333, -2.4615, 8.6585], [17.3201, -1.2353, 4.939], [17.3137, -3.7101, 4.9402], [16.0945, 0.0, 2.4805], [18.6244, 0.0, 2.4084], [14.8425, 2.4702, 1.2366], [14.8439, 2.4699, 3.7078], [7.4146, -6.1887, 0.0016], [17.3725, 1.2234, 0.0038], [16.0636, 0.0, 7.4396], [18.5462, 0.0, 7.415], [14.8355, 2.4734, 6.184], [14.8333, 2.4616, 8.6585], [17.3137, 3.7101, 4.9403], [17.3201, 1.2353, 4.939], [16.0739, 4.9482, 7.4192], [18.5488, 4.9466, 7.4202], [14.8401, 7.4287, 6.1812], [24.7317, -2.4731, 8.6557], [7.4005, -1.2323, 4.9545], [17.3119, 6.1825, 4.9457], [21.0186, 0.0, 7.4172], [23.4972, 0.0, 7.4302], [19.7857, 2.4659, 6.1812], [19.7811, 2.4774, 8.6577], [12.3677, -6.1856, 4.9341], [22.2283, 1.2341, 4.9731]]}}}, {"form": 2, "energy, eV": {"r²SCAN": 0.01, "PBEsol": 0.05, "RPBE": 0.02}, "in r²SCAN": {"parts": ["Al vacancy", "Mo vacancy"], "the parts' distances from each other": [2.76], "its vibrations' entropy over form 1's, with thermal expansion, in k": 0.1, "its share of these defects at 300 °C": 0.48}}, {"form": 3, "energy, eV": {"r²SCAN": 0.79, "PBEsol": 0.77, "RPBE": 0.66}, "in r²SCAN": {"parts": ["Mo vacancy", "Mo vacancy", "Mo on Al's site"], "the parts' distances from each other, from an antisite's lattice site": [3.03, 2.76, 2.76]}}, {"form": 4, "energy, eV": {"r²SCAN": 0.99, "PBEsol": 1.04, "RPBE": 1.0}, "in r²SCAN": {"parts": ["Al vacancy", "Al vacancy", "Al on Mo's site"], "the parts' distances from each other, from an antisite's lattice site": [4.28, 2.76, 2.76]}}, {"form": 5, "energy, eV": {"r²SCAN": 1.08, "PBEsol": 1.12, "RPBE": 1.08}, "in r²SCAN": {"parts": ["Al vacancy", "Al vacancy", "Al on Mo's site"], "the parts' distances from each other, from an antisite's lattice site": [4.95, 2.76, 2.76]}}], "hops, with energies likewise": [{"hop": 1, "from form": 2, "to form": 2, "moves": ["Mo goes 2.22 Å along about ⟨100⟩, from Mo's site to Mo's site"], "saddle, eV": {"r²SCAN": 1.21, "PBEsol": 1.15, "RPBE": 1.09}}, {"hop": 2, "from form": 2, "to form": 5, "moves": ["Al goes 2.66 Å along about ⟨10-2⟩, from Al's site to Mo's site"], "saddle, eV": {"r²SCAN": 1.59, "PBEsol": 1.54, "RPBE": 1.45}, "r²SCAN Vineyard prefactor from form 1, THz": 7.2}, {"hop": 3, "from form": 3, "to form": 2, "moves": ["Mo goes 2.54 Å along about ⟨102⟩, from Al's site to Mo's site"], "saddle, eV": {"r²SCAN": 1.66, "PBEsol": 1.6, "RPBE": 1.5}, "r²SCAN Vineyard prefactor from form 1, THz": 62.0}, {"hop": 4, "from form": 2, "to form": 4, "moves": ["Al goes 2.67 Å along about ⟨120⟩, from Al's site to Mo's site"], "saddle, eV": {"r²SCAN": 1.61, "PBEsol": 1.56, "RPBE": 1.47}, "r²SCAN Vineyard prefactor from form 1, THz": 7.2}, {"hop": 5, "from form": 2, "to form": 3, "moves": ["Mo goes 2.63 Å along about ⟨021⟩, from Mo's site to Al's site"], "saddle, eV": {"r²SCAN": 1.71, "PBEsol": 1.66, "RPBE": 1.54}, "r²SCAN Vineyard prefactor from form 1, THz": 77.0}], "directions": {"in any direction": {"the hops in one period of r²SCAN's route, each in some orientation and sense": [4, 4, 1, 4, 4, 1], "limiting hop": {"r²SCAN": 4, "PBEsol": 4, "RPBE": 4}, "migration barrier, eV": {"r²SCAN": 1.61, "PBEsol": 1.56, "RPBE": 1.47, "spread": "0.14 eV, or 9% of their mean size"}, "activation energy, with its formation, eV": {"r²SCAN": 8.01, "PBEsol": 8.01, "RPBE": 7.37, "spread": "0.64 eV, or 8% of their mean size"}, "r²SCAN migration volume": 2.4, "rates": {"r²SCAN unstable mode, i THz": 4.4, "r²SCAN Vineyard prefactor from form 1, in the fixed cell, THz": 7.2, "prefactor with thermal expansion, as used, THz": 16.0, "log10 of the passages over one such saddle each way, per second, over the number of defects in the lowest form": {"100 °C": {"r²SCAN": -8.5, "PBEsol": -7.8, "RPBE": -6.6, "spread": 1.9}, "300 °C": {"r²SCAN": -0.9, "PBEsol": -0.5, "RPBE": 0.3, "spread": 1.2}, "400 °C": {"r²SCAN": 1.2, "PBEsol": 1.6, "RPBE": 2.2, "spread": 1.0}}}, "log10 of the defect's own diffusion coefficient at 300 °C, in cm²/s": {"r²SCAN": -16.7, "PBEsol": -16.1, "RPBE": -15.3}, "limiting saddle, in r²SCAN": {"moving atoms": [{"element": "Al", "off the straight line": 0.14, "neighbours": {"Mo": "1 at 2.48, 1 at 2.55, 1 at 2.57, 2 at 2.65, 1 at 2.99", "Al": "1 at 3.06"}}], "structure": {"elements, in order": "Al31Mo95", "positions": [[11.5181, -8.7779, 2.49], [4.945, -4.9502, -0.0055], [7.4201, -2.4763, 2.4744], [4.9201, -0.0084, -0.0032], [7.3681, 2.472, 2.4737], [4.9677, -0.0078, 4.9522], [17.311, -7.4163, 7.4166], [4.9409, 4.9365, 0.0047], [17.3147, -2.4637, 2.4695], [9.8947, -4.9452, -0.016], [12.371, -2.5132, 2.4752], [9.8946, -4.9214, 4.9576], [12.3619, -2.4612, 7.4304], [9.8953, 0.002, -0.0088], [12.368, 2.4711, 2.4758], [9.8987, 0.0026, 4.9857], [12.3573, 2.4826, 7.4364], [9.8949, 4.9732, -0.0029], [12.336, 7.4543, 2.4746], [9.8942, 4.9471, 4.9441], [22.2614, -2.4663, 7.4155], [14.8344, -4.9529, 4.9397], [17.3149, -2.4682, 7.4121], [14.8909, -0.0016, 0.0059], [17.2976, 2.4668, 2.4691], [14.8524, -0.0025, 4.9405], [17.3064, 2.4788, 7.4234], [14.8384, 4.9393, 4.9507], [17.3184, 7.426, 7.4269], [19.8176, 0.0189, 4.8568], [22.2571, 2.4898, 7.4118], [3.7909, -0.0854, 2.4824], [9.8128, -7.3418, 1.2061], [19.7091, 2.5618, 3.7274], [12.3636, -6.2026, 0.0564], [2.4506, 1.2403, -0.0294], [16.0771, 4.9401, 2.4713], [8.6577, -4.9279, 2.4736], [4.9471, -2.493, 1.2357], [14.8401, 7.3981, 3.7129], [7.4171, -1.2353, -0.0014], [7.4213, -3.706, -0.0075], [6.2023, -0.0168, 2.4704], [8.6789, 0.0033, 2.4804], [4.8673, 2.4642, 1.2531], [14.7645, -7.4259, 3.6944], [7.4183, 3.7098, 0.0063], [7.4106, 1.2352, 0.002], [25.9797, 0.002, 7.4183], [8.676, 0.0064, 7.4737], [14.8456, -7.4248, 6.1738], [24.7283, 2.471, 8.649], [17.3089, -6.1811, 4.9421], [7.4214, 1.2377, 4.9438], [16.0669, -4.9412, 2.4709], [8.6529, 4.94, 2.4725], [14.8461, -2.4709, 1.2348], [14.851, -2.4737, 3.7059], [17.385, -1.2187, 0.0028], [7.4125, 6.1856, 0.0045], [11.1369, -4.9928, 2.4709], [13.5814, -5.0077, 2.4727], [9.8998, -2.4713, 1.2357], [9.9005, -2.4647, 3.7144], [12.3771, -1.2366, 0.0059], [12.3638, -3.7188, -0.0099], [21.0228, 4.9563, 7.4239], [13.6025, -4.939, 7.4132], [9.8969, -2.4743, 6.2015], [19.7825, 7.4863, 8.6829], [12.3711, -1.2371, 4.9457], [12.3669, -3.7171, 4.9581], [11.1429, -0.0064, 2.4773], [13.6136, -0.0101, 2.4682], [9.8872, 2.475, 1.2409], [9.8869, 2.4695, 3.7095], [12.3634, 3.7104, -0.0018], [12.3763, 1.2333, 0.0007], [11.113, 0.0068, 7.4679], [13.5987, 0.0049, 7.4155], [9.8937, 2.4851, 6.1887], [19.7692, -7.4542, 8.6607], [12.3659, 3.7098, 4.9507], [12.3711, 1.2351, 4.9512], [11.1331, 4.9449, 2.4715], [13.6002, 4.9548, 2.473], [9.8674, 7.4021, 1.2354], [19.7703, -2.5067, 3.6968], [2.4545, -1.2262, -0.0006], [12.3778, 6.1887, 0.0101], [21.0229, -4.9371, 7.4128], [13.602, 4.9437, 7.4237], [19.789, -2.4484, 6.1741], [19.7893, -2.4727, 8.6467], [22.2915, -1.2323, 4.9516], [12.3708, 6.1827, 4.936], [16.0769, -4.9421, 7.4111], [18.5491, -4.9415, 7.4124], [14.8382, -2.4716, 6.1792], [14.838, -2.4709, 8.6522], [17.3365, -1.228, 4.9397], [17.3105, -3.706, 4.9357], [16.1393, 0.0003, 2.4721], [18.6377, -0.0007, 2.3401], [14.843, 2.4662, 1.2319], [14.8464, 2.4681, 3.7101], [7.4073, -6.1756, -0.0075], [17.3763, 1.2316, -0.004], [16.0784, 0.0018, 7.4188], [18.5574, 0.0075, 7.3944], [14.8306, 2.4686, 6.189], [14.8377, 2.461, 8.6658], [17.3071, 3.7153, 4.9477], [17.3245, 1.2398, 4.948], [16.0761, 4.9541, 7.4266], [18.5486, 4.95, 7.4273], [14.8441, 7.4176, 6.1865], [24.7357, -2.4738, 8.6584], [7.4276, -1.2366, 4.9482], [17.3114, 6.1841, 4.9555], [21.0208, 0.007, 7.4076], [23.4997, 0.0061, 7.4275], [19.7753, 2.474, 6.1989], [19.7858, 2.4837, 8.6621], [12.3573, -6.192, 4.8894], [22.2969, 1.2506, 4.9843]]}}}}, "for reference, copper's vacancy, calculated alike": {"migration barrier, eV": {"r²SCAN": 0.81, "PBEsol": 0.82, "RPBE": 0.69}, "activation energy, with its formation, eV": {"r²SCAN": 1.96, "PBEsol": 2.07, "RPBE": 1.68}}, "run_times": ["r²SCAN relaxation of the crystal, and its stresses in each functional, in our DFT code (8 atoms): 27 s on 16 vCPUs (AMD EPYC).", "r²SCAN relaxation in our DFT code, 4 runs (126 to 128 atoms): 14 to 137 s each on 16 vCPUs (AMD EPYC).", "r²SCAN single point, with a search for lower electronic states, in our DFT code (128 atoms): 438 s on 16 vCPUs (AMD EPYC).", "PBEsol single point, with a search for lower electronic states, in our DFT code, 9 runs (126 to 128 atoms): 15 to 24 s each on one H200.", "RPBE single point, with a search for lower electronic states, in our DFT code, 11 runs (126 to 128 atoms): 16 to 23 s each on one H200.", "r²SCAN vibrations in our DFT code, 4 runs (126 to 128 atoms): 17 to 1,387 s each on one H200.", "search for forms and paths on a learned potential (126 atoms): 4,757 s on 16 vCPUs (AMD EPYC).", "r²SCAN single points on proposed structures in our DFT code, 5 runs (126 atoms): 325 to 582 s each on 16 vCPUs (AMD EPYC, Intel Xeon).", "r²SCAN climbing-image elastic band in our DFT code, 5 runs (126 atoms): 29 to 40 s each on one H200.", "r²SCAN relaxation in our DFT code, 2 runs (126 atoms): 9 to 14 s each on one H200.", "r²SCAN single point, with a search for lower electronic states, in our DFT code, 10 runs (126 atoms): 25 to 37 s each on one H200.", "PBEsol single point, with a search for lower electronic states, in our DFT code, 2 runs (126 atoms): 16 to 20 s each on one H100."]}